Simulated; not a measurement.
{"formula": "LaGdZr2O7", "space_group": "Imma", "property": "refractive index and optical absorption", "method": {"name": "r²SCAN by independent particles, moved to HSE06's gap, without excitons, local fields, phonons or spin–orbit coupling", "program": "dft", "known_error": "We have no test on magnets, and in our tests on 54 other crystals with direct gaps over 1.2 eV, it missed the refractive index measured below the gap by 3% on average."}, "notes": ["In a magnet one shift for all transitions is crude, and those within an ion's own shell, which colour many such crystals, are missing. r²SCAN misplaces the f levels of La and Gd, so the transitions from or to them are unreliable.", "The remaining notes are on the crystal's structure and ground state.", "The gap in r²SCAN is typically 20 to 30% too narrow, by our tests.", "r²SCAN can choose the wrong magnetic order, or give one to a crystal that really has none."], "values": {"refractive_index_at_long_wavelengths": 2.04, "electronic_permittivity": 4.15, "refractive_index_at_589_nm": 2.08, "birefringence_at_long_wavelengths": 0.001, "birefringence_at_589_nm": 0.001, "abbe_number": 39, "onset_of_direct_absorption_at_1_per_μm_eV": 5.57, "onset_above_band_gap_eV": 0.48, "onset_of_direct_absorption_at_10_per_μm_eV": 6.15, "direct_absorption_at_589_nm_per_μm": 0, "efficiency_of_an_ideal_solar_cell_0.5_μm_thick_by_direct_absorption_percent": 0.0}, "structure": {"cell": {"a": 7.564, "b": 7.556, "c": 10.703}, "sites": [["La", "4a", 0, 0, 0], ["Gd", "4c", 0.25, 0.25, 0.25], ["Zr", "4b", 0, 0, 0.5], ["Zr", "4d", 0.25, 0.25, 0.75], ["O", "4e", 0, 0.25, 0.1337], ["O", "4e", 0, 0.25, 0.4158], ["O", "4e", 0, 0.25, 0.8339], ["O", "16j", 0.2082, 0.0387, 0.6265]], "relaxed_in": "r²SCAN", "starting_structure": "a guess, made by putting other elements into another crystal's structure, and relaxing or resizing it with learned potentials"}, "ground_state": {"method": "r²SCAN", "program": "dft", "energy_above_hull_meV_per_atom": 12, "magnetic_order": "antiferromagnetic"}, "notes_on_the_results": {"notes": ["Every transition is moved up by 1.05 eV, which makes the least direct gap 5.13 eV, as in HSE06. The band gap in HSE06 is 5.09 eV, and without phonons nothing is absorbed between the two.", "The transition across r²SCAN's least direct gap, at Γ, is weak: its Kane energy 2|p|²/m is 0.05 eV, as a mean over polarisations (0.01 along a, 0.09 along b and 0.05 along c). That is summed over the 2 transitions within about 0.03 eV of the lowest. The first transition at that point whose mean Kane energy is 1 eV or more lies 1.04 eV higher.", "Direct absorption that is under 1 per μm, but can still matter in a thick piece, begins at the least direct gap of 5.13 eV.", "The polarisations' onsets lie close together: their spread, from where one reaches 1 per μm to where all do, is 0.03 eV.", "Up to 12 eV, the mean ε₂, smoothed by 0.1 eV, has peaks of 6.5 at 7.5 eV, 5.5 at 8.9 eV and 6.3 at 9.9 eV.", "The onsets share the error of HSE06's gap. In our tests on crystals other than halides to which it gave 4 to 6 eV, HSE06 missed 14 measured band gaps by 0.4 eV on average, nearly always too narrow, and 28 edges of absorption by as much, either way."]}, "run_times": {"this_property": ["HSE06 single point with band energies (22 atoms, 16 k-points, bands at 2 k-points, spin-polarised): 38 s on 16 vCPUs (Intel Xeon).", "r²SCAN single point with independent-particle optics (22 atoms, 5×5×5 k-mesh, 229 bands, k·p interpolation between the k-points, spin-polarised): 1.9 min on 16 vCPUs (Intel Xeon).", "r²SCAN single point with independent-particle optics (22 atoms, 5×5×5 k-mesh, 1 k-point for the optics, 107 empty bands, spin-polarised): 56 s on 16 vCPUs (Intel Xeon).", "Together these used 56 vCPU-minutes."]}}